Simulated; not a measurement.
{"formula": "Cs2TlSb", "space_group": "Imm2", "property": "effective masses", "method": {"name": "r²SCAN+rVV10 without spin–orbit coupling or phonons, as the bare bands' conductivity masses, averaged over each edge's carriers at 300 K", "program": "The DFT code and BoltzTraP2 26.3.1", "known_error": "In our tests against HSE06 with spin–orbit coupling, r²SCAN's mean masses were 8% off for the electrons of 12 semiconductors and 13% off for the holes of nine, which were mostly too light."}, "notes": ["A carrier's mass is the harmonic mean over directions.", "The distance to the next band is the least at one k-point, among the states within 0.1 eV of the edge.", "Spin–orbit coupling on its heavy atoms can change the masses markedly.", "Coordinates of k are in the reciprocal axes of the conventional cell.", "The remaining notes are on the crystal's structure and ground state.", "The ground state's two gaps alone don't show whether spin–orbit coupling has inverted the bands."], "caution": "The crystal's structure or ground state is in some doubt; see the notes after the results.", "values": {"electron_mass_mₑ": 0.93, "electron_masses_by_direction_mₑ": {"along a": 0.5, "along c": 1.2, "along b": 2.4}, "electron_density_of_states_mass_mₑ": 2.0, "effective_density_of_conduction_states_at_300_K_per_cm3": 6.9e+19, "conduction_bottom_at": "near k = (0.41, 0, 0)", "distance_to_the_next_conduction_band_eV": 1.29, "hole_mass_mₑ": 0.99, "hole_masses_by_direction_mₑ": {"along c": 0.64, "along a": 0.84, "along b": 3.5}, "hole_density_of_states_mass_mₑ": 2.0, "effective_density_of_valence_states_at_300_K_per_cm3": 7.2e+19, "valence_top_at": "near k = (0.15, 0, 1)", "distance_to_the_next_valence_band_eV": 0.35}, "structure": {"cell": {"a": 4.616, "b": 6.274, "c": 12.111}, "sites": [["Cs", "2a", 0, 0, 0], ["Cs", "2b", 0, 0.5, 0.1875], ["Tl", "2a", 0, 0, 0.4162], ["Sb", "2b", 0, 0.5, 0.7606]], "relaxed_in": "r²SCAN+rVV10", "starting_structure": "a guess, made by putting other elements into another crystal's structure, and relaxing or resizing it with learned potentials"}, "ground_state": {"method": "r²SCAN+rVV10", "program": "dft", "energy_above_hull_meV_per_atom": 0, "magnetic_order": "none"}, "notes_on_the_results": {"notes": ["The remaining notes are on the crystal's structure and ground state.", "Learned potentials relaxed some other structures of this formula and put them higher, and DFT didn't calculate them, so one may still be lower.", "In r²SCAN+rVV10, a gap as narrow as this crystal's is often half the real one, or less."]}, "run_times": {"this_property": ["r²SCAN+rVV10 single point with band energies, 2 runs (4 atoms, 128 k-points): 9 s (bands at 1 k-point) and 21 s (bands at 65 k-points) on 4 vCPUs (Intel Xeon).", "r²SCAN+rVV10 single point with band energies, 4 runs (4 atoms, 128 k-points): from 12 s (bands at 257 k-points) to 18 s (bands at 320 k-points) on 16 vCPUs (Intel Xeon), summing to 56 s.", "BoltzTraP2, band interpolation and Boltzmann transport (4 atoms, 3 bands, 564 irreducible k-points): 4 s on 4 vCPUs (Intel Xeon).", "Together these used 17 vCPU-minutes."]}}